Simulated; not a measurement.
{"title": "Ordered monolayers of R–SiMe₂(NMe₂) (R = 11-aminoundecyl) on α-cristobalite SiO₂(101) with 4.9 single silanols per nm²", "method": "Plane-wave PAW DFT in VASP 6.6.1, at 0 K with no vibrations. rev-vdW-DF2 relaxed the structures, and r²SCAN+rVV10, optB88-vdW and BEEF-vdW are single points on those. The three vdW-DFs use VASP's recommended PAW datasets at 500 eV, and r²SCAN+rVV10 harder ones at 600 eV. The single points have real-space projectors, a dipole correction and on a metal a finer mesh of k-points than the relaxations. Smearing is Gaussian, of 0.15 eV on a metal and otherwise 0.03, and energies are extrapolated to none. At each density, rigid molecules with extended chains were packed from random starts, the learned potential PET-MAD-S with D3 relaxed and varied the best of those, and DFT relaxed the lowest few. The free molecule is the lowest of up to four conformers, with its chain extended.", "known_errors": "This kind of calculation missed our marks against measured monolayers, each of which was compared at its measured density, or else at the one with the lowest energy per molecule. For 33 layers the change of work function was off by 0.5 to 0.6 eV (69 to 87%, by the functional), mostly too negative, which is about as poor as guessing one value. Only 8 of those were measured from a clean face, and there rev-vdW-DF2 was off by 0.4 eV (56%). The tilts of 22 were off by 23° (109%), mostly too large. The thicknesses of 13 were off by 18%, and the densities of 18 by 19%, both mostly too small. The energies are unchecked. A second, harder search of 55 random layers found a packing over 0.1 eV lower for 3 of them, by up to 0.3 eV (16%). It moved their changes of work function, which depend strongly on the packing, by about 0.14 eV (12%) on average, and by up to 1.6 eV. Finer k-points moved 16 layers' energies by at most 0.02 eV (0.3% on average). The layer is a perfect crystal with at most three molecules in its cell, on a flat face. So small a cell can space the heads unevenly, which overstates a layer's crowding. A real layer has disordered chains, domains and pinholes, and may rebuild the face, as thiolates do on Cu, Ag and Au by binding adatoms. The search started from the stated form of the head, with acidic protons free to move, so another form may be lower. No barrier to forming the layer, or to its falling apart, was calculated. The energies leave out the entropy that a gas loses on binding, and any solvent, so they don't by themselves say which density forms. ", "face": {"name": "α-cristobalite SiO₂(101) with 4.9 single silanols per nm²", "made": "The slab was cut from the bulk crystal, with two sheets of tetrahedra. Its lowest layers are held at the bulk's places, and their cut bonds are capped with H. Its top was annealed with the learned potential PET-MAD-S 1.6, and r²SCAN+rVV10 then chose among several forms. It keeps the lattice constants of r²SCAN+rVV10, and was relaxed again in each layer's own cell."}, "molecule": {"formula": "C₁₅H₃₆N₂Si", "smiles": "CN(C)[Si](C)(C)CCCCCCCCCCCN", "R": "11-aminoundecyl"}, "equation": "O–H* + R–SiMe₂(NMe₂) → O–SiMe₂R* + HNMe₂", "notation": "* marks what is on the face, and a negative energy is downhill from the clean face and the gas. A tilt is from the face's normal, and the thickness runs from the clean face's highest atom to each molecule's highest, both other than H, and is averaged over the cell's molecules. The change of work function is that of the vacuum level over the face, against that under the slab. It leaves out band bending.", "layers": [{"molecules_per_nm²": 2.45, "area_per_molecule_Å²": 40.8, "molecules_in_the_cell": 2, "k_points": "2×2", "energy_of_the_equation_per_molecule_eV": {"rev-vdW-DF2": -1.6, "r²SCAN+rVV10": -1.63, "optB88-vdW": -2.11, "BEEF-vdW": -1.61}, "energy_per_area_in_rev-vdW-DF2_eV_per_nm²": -3.9, "change_of_work_function_eV": {"rev-vdW-DF2": -1.52, "r²SCAN+rVV10": -1.52, "optB88-vdW": -1.52, "BEEF-vdW": -1.49}, "tilt_of_each_tail_degrees": [62, 60], "thickness_Å": 9.0, "gauche_bonds_within_the_cell's_tails": 0, "each_molecule's_bonds_to_the_face_Å": ["Si–O 1.69", "Si–O 1.70"], "packings_relaxed_with_the_potential": 80, "DFT's_other_packings_above_it_eV_per_molecule": [0.08, 0.12]}], "structure_of_one_layer": {"molecules_per_nm²": 2.45, "cell_Å": [[7.455, -6.346, 0.0], [5.402, 6.346, 0.0], [0.0, 0.0, 48.0]], "atoms_Å": ["O 9.59 -2.07 2.33 held", "Si 10.32 -0.63 2.35 held", "H 10.81 -0.36 1.00 held", "O 9.27 0.52 2.77 held", "Si 5.98 -2.88 2.84 held", "H 5.46 -2.99 1.47 held", "O 7.45 -3.53 2.90 held", "O 6.11 -1.33 3.29 held", "Si 8.96 -3.16 3.35 held", "O 11.53 -0.60 3.41 held", "Si 9.10 1.71 3.87", "O 5.01 -3.67 3.90", "O 9.00 -2.50 4.83", "O 8.90 1.06 5.35", "O 7.75 -4.26 6.33", "Si 8.44 -2.79 6.33", "O 7.35 -1.65 6.73", "Si 9.57 1.19 6.83", "O 11.05 0.52 6.87", "O 4.35 -3.59 7.23", "Si 7.14 -5.37 7.35", "O 9.67 -2.69 7.39", "Si 7.23 -0.45 7.84", "O 8.61 0.41 7.88", "O 7.03 -4.80 8.88", "H 7.84 -4.63 9.40", "O 6.96 -1.03 9.35", "H 6.05 -1.37 9.50", "O 5.86 1.10 2.33 held", "Si 6.59 2.54 2.35 held", "H 7.08 2.81 1.00 held", "O 5.54 3.69 2.77 held", "Si 2.25 0.29 2.84 held", "H 1.73 0.18 1.47 held", "O 3.73 -0.36 2.90 held", "O 2.38 1.84 3.29 held", "Si 5.23 0.02 3.35 held", "O 7.81 2.58 3.41 held", "Si 5.38 4.89 3.87", "O 1.29 -0.49 3.89", "O 5.20 0.67 4.85", "O 5.23 4.27 5.37", "O 4.05 -1.08 6.44", "Si 4.72 0.40 6.38", "O 3.64 1.51 6.90", "Si 5.87 4.44 6.86", "O 7.34 3.76 7.00", "O 0.64 -0.34 7.28", "Si 3.47 -2.23 7.43", "O 6.00 0.52 7.37", "Si 3.50 2.79 7.91", "O 4.85 3.70 7.89", "O 3.65 -1.77 8.98", "O 3.22 2.36 9.46", "Si 2.87 -2.18 10.43", "C 1.97 -3.80 10.19", "C 1.75 -0.73 10.78", "C 4.15 -2.38 11.79", "C 4.71 -3.80 11.98", "C 5.63 -3.93 13.20", "C 6.17 -5.34 13.43", "C 7.25 -5.42 14.51", "C 7.78 -6.83 14.73", "C 9.01 -6.88 15.64", "C 9.58 -8.28 15.84", "C 10.84 -8.32 16.71", "C 11.38 -9.73 16.94", "C 12.67 -9.74 17.75", "N 13.19 -11.11 17.90", "H 1.57 -4.16 11.15", "H 1.13 -3.72 9.48", "H 2.66 -4.57 9.82", "H 2.34 0.19 10.70", "H 1.29 -0.78 11.78", "H 0.94 -0.68 10.03", "H 4.98 -1.66 11.65", "H 3.66 -2.06 12.73", "H 5.26 -4.12 11.08", "H 3.87 -4.52 12.09", "H 6.47 -3.22 13.09", "H 5.08 -3.59 14.10", "H 5.33 -6.02 13.68", "H 6.58 -5.72 12.47", "H 8.09 -4.75 14.22", "H 6.85 -5.03 15.46", "H 8.05 -7.29 13.76", "H 6.98 -7.47 15.15", "H 8.75 -6.45 16.63", "H 9.80 -6.22 15.22", "H 8.81 -8.94 16.28", "H 9.81 -8.72 14.85", "H 11.62 -7.69 16.23", "H 10.62 -7.84 17.68", "H 10.62 -10.34 17.45", "H 11.57 -10.22 15.97", "H 13.44 -9.14 17.22", "H 12.49 -9.22 18.72", "H 12.49 -11.70 18.35", "H 14.03 -11.13 18.48", "Si 2.95 3.33 10.83", "C 1.24 2.94 11.47", "C 3.03 5.15 10.39", "C 4.27 2.99 12.12", "C 4.64 1.55 12.48", "C 5.74 1.50 13.54", "C 6.34 0.12 13.80", "C 7.44 0.13 14.87", "C 8.13 -1.22 15.04", "C 9.15 -1.27 16.17", "C 9.88 -2.61 16.26", "C 10.89 -2.70 17.41", "C 11.65 -4.02 17.42", "C 12.65 -4.15 18.57", "N 13.42 -5.40 18.45", "H 1.11 3.46 12.44", "H 0.46 3.33 10.79", "H 1.06 1.87 11.65", "H 4.04 5.48 10.11", "H 2.72 5.74 11.27", "H 2.34 5.41 9.57", "H 5.18 3.53 11.79", "H 3.94 3.53 13.04", "H 4.98 1.02 11.57", "H 3.75 0.99 12.84", "H 6.56 2.19 13.25", "H 5.35 1.91 14.49", "H 5.55 -0.59 14.10", "H 6.76 -0.28 12.85", "H 8.20 0.89 14.60", "H 7.01 0.45 15.83", "H 8.64 -1.49 14.09", "H 7.37 -2.01 15.20", "H 8.63 -1.06 17.13", "H 9.89 -0.45 16.04", "H 9.14 -3.43 16.36", "H 10.41 -2.80 15.30", "H 11.61 -1.86 17.33", "H 10.36 -2.56 18.37", "H 10.93 -4.86 17.48", "H 12.19 -4.15 16.47", "H 13.37 -3.31 18.52", "H 12.11 -4.05 19.53", "H 12.78 -6.20 18.42", "H 14.03 -5.53 19.26"]}, "run_times": ["rev-vdW-DF2 relaxation of a molecule in VASP, with the learned potential PET-MAD-S choosing the steps, 4 runs (54 atoms): 467 to 802 s each on 32 vCPUs (AMD EPYC).", "single points of a molecule in VASP, in rev-vdW-DF2, optB88-vdW, BEEF-vdW (54 atoms): 799 s on 32 vCPUs (AMD EPYC).", "single points of a molecule in VASP, in r²SCAN+rVV10 (54 atoms): 510 s on 32 vCPUs (AMD EPYC).", "rev-vdW-DF2 relaxation of a molecule in VASP, with the learned potential PET-MAD-S choosing the steps (10 atoms): 458 s on 8 vCPUs (AMD EPYC).", "single points of a molecule in VASP, in rev-vdW-DF2, optB88-vdW, BEEF-vdW (10 atoms): 708 s on 8 vCPUs (AMD EPYC).", "single points of a molecule in VASP, in r²SCAN+rVV10 (10 atoms): 599 s on 8 vCPUs (AMD EPYC).", "search over packings with the learned potential PET-MAD-S and D3 (144 atoms): 794 s on 32 vCPUs (AMD EPYC).", "rev-vdW-DF2 relaxation in VASP, with the learned potential PET-MAD-S choosing the steps, 6 runs (56 to 144 atoms): 769 to 1,760 s each on 32 vCPUs (AMD EPYC, Intel Xeon).", "single points in VASP, in rev-vdW-DF2, optB88-vdW, BEEF-vdW, 2 runs (56 to 144 atoms): 751 to 2,165 s each on 32 vCPUs (AMD EPYC).", "single points in VASP, in r²SCAN+rVV10, 2 runs (56 to 144 atoms): 702 to 1,455 s each on 32 vCPUs (AMD EPYC).", "single points in VASP, in rev-vdW-DF2, with spin (144 atoms): 842 s on 32 vCPUs (AMD EPYC)."]}